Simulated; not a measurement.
{"series": "Single impacts of Ar at 75 eV on monoclinic HfO₂(-111), along the normal, aimed at a point 0.1 Å from the highest atom", "what_changes": "the surface's ending or coverage, and with it the atoms at the aim", "about": "These values are gathered from the members' own records, and the series may have further members that aren't given here. A pair of members is compared in the methods that have both. The methods disagree on it if two put it in opposite orders, each by more than any stated margin, and it's otherwise too close to tell if one is within that margin. Signs are counted likewise. A percentage is null where the mean size is within the margin. Agreement between methods doesn't show that they're right.", "quantities": [{"quantity": "the share of its energy that the projectile takes away, in %", "methods_and_checks": ["Each value is from one trajectory of a neutral atom into a slab at rest, by Born–Oppenheimer dynamics in VASP in the functional that is named. It hasn't been checked against measurements. The periodic cells are small, which can change what leaves and the damage. Such cells were tested against much larger ones with Ar, on a learned potential. Where either cell lost an atom off its top, both lost as many in about 70%. The counts of broken bonds differed by 28% of their mean. Bonds are judged by distance."], "members": [{"member": "bare monoclinic HfO₂(-111)", "note": "In r²SCAN: The Ar is reflected, and keeps 2.64 eV (3.5% of its energy). Knocked off the top: O. Once relaxed, atoms of the slab that have moved by over 1 Å: 2 O (the deepest began 2.5 Å beneath the host's top), of which 2 took a like atom's place. The furthest move is 5.51 Å. Bonds between its remaining atoms that are broken: 3 Hf–O. New ones: 5 Hf–O (2.05 to 2.23 Å). Its own record lists a doubt.", "r²SCAN": 3.5}, {"member": "fluorinated monoclinic HfO₂(-111), with 18.3 F per nm²", "note": "In r²SCAN: The Ar is reflected, and keeps 0.19 eV (0.3% of its energy). Knocked off the top: F. Once relaxed, atoms of the slab that have moved by over 1 Å: 3 Hf, 1 O and 8 F (the deepest began 1.1 Å beneath the host's top), of which 2 took a like atom's place. The furthest move is 4.85 Å. Bonds between its remaining atoms that are broken: 14 Hf–F and 6 Hf–O. New ones: 7 Hf–F and 4 Hf–O (1.89 to 2.77 Å). Its own record lists a doubt.", "r²SCAN": 0.3, "PBEsol": 0.7}]}, {"quantity": "the projectile's greatest depth beneath the top layer of Hf atoms, in Å", "methods_and_checks": ["Each value is from one trajectory of a neutral atom into a slab at rest, by Born–Oppenheimer dynamics in VASP in the functional that is named. It hasn't been checked against measurements. That layer's height is the one above which the slab at rest has about one such atom per 30 Å²."], "members": [{"member": "bare monoclinic HfO₂(-111)", "note": "Its highest Hf, which is bonded to 6 O, lies 0.3 Å above that layer, and its highest atom of any kind 1.2 Å. Its own record lists a doubt.", "r²SCAN": -0.92}, {"member": "fluorinated monoclinic HfO₂(-111), with 18.3 F per nm²", "note": "Its highest Hf, which is bonded to 3 O and 5 F, lies 0.3 Å above that layer, and its highest atom of any kind 2.1 Å. Its own record lists a doubt.", "r²SCAN": -2.41, "PBEsol": -2.44}]}, {"quantity": "the greatest kinetic energy of any of the slab's atoms, in eV", "methods_and_checks": ["Each value is from one trajectory of a neutral atom into a slab at rest, by Born–Oppenheimer dynamics in VASP in the functional that is named. It hasn't been checked against measurements."], "members": [{"member": "bare monoclinic HfO₂(-111)", "note": "Its own record lists a doubt.", "r²SCAN": 37.42}, {"member": "fluorinated monoclinic HfO₂(-111), with 18.3 F per nm²", "note": "Its own record lists a doubt.", "r²SCAN": 44.8, "PBEsol": 43.9}]}, {"quantity": "the potential energy at the step with the greatest force on the projectile, in eV", "methods_and_checks": ["Single points in VASP on structures from one r²SCAN trajectory for each member, counted from the slab at rest and the projectile far away. All the methods share those structures, and what an impact leaves is partly chance, so their agreement doesn't make a jump between members a trend. No such energy has been checked against a measurement."], "members": [{"member": "bare monoclinic HfO₂(-111)", "note": "Its own record lists a doubt.", "r²SCAN": 28.2, "r²SCAN+rVV10": 28.0, "PBEsol": 26.97, "RPBE": 28.78}, {"member": "fluorinated monoclinic HfO₂(-111), with 18.3 F per nm²", "note": "Its own record lists a doubt.", "r²SCAN": 32.49, "r²SCAN+rVV10": 32.31, "PBEsol": 31.25, "RPBE": 32.91}], "agreement": {"margin": 0.2, "all methods": {"on_each_member's_sign": {"agree": 2, "disagree": 0}, "on_each_pair's_order": {"agree": 1, "disagree": 0}}, "r²SCAN+rVV10 against r²SCAN": {"on_each_member's_sign": {"agree": 2, "disagree": 0}, "on_each_pair's_order": {"agree": 1, "disagree": 0}, "mean_difference": -0.19, "mean_absolute_difference_as_percent_of_the_mean_size": 0.6, "mean_absolute_difference_in_changes_between_members_as_percent_of_their_mean_size": 0.5}, "PBEsol against r²SCAN": {"on_each_member's_sign": {"agree": 2, "disagree": 0}, "on_each_pair's_order": {"agree": 1, "disagree": 0}, "mean_difference": -1.24, "mean_absolute_difference_as_percent_of_the_mean_size": 4.1, "mean_absolute_difference_in_changes_between_members_as_percent_of_their_mean_size": 0.2}, "RPBE against r²SCAN": {"on_each_member's_sign": {"agree": 2, "disagree": 0}, "on_each_pair's_order": {"agree": 1, "disagree": 0}, "mean_difference": 0.5, "mean_absolute_difference_as_percent_of_the_mean_size": 1.6, "mean_absolute_difference_in_changes_between_members_as_percent_of_their_mean_size": 3.7}}}, {"quantity": "the lasting energy of the relaxed slab and of all that left it, in eV", "methods_and_checks": ["Single points in VASP on structures from one r²SCAN trajectory for each member, counted from the slab at rest and the projectile far away. All the methods share those structures, and what an impact leaves is partly chance, so their agreement doesn't make a jump between members a trend. No such energy has been checked against a measurement. The periodic cells are small, which can change what leaves and the damage. Such cells were tested against much larger ones with Ar, on a learned potential. Where either cell lost an atom off its top, both lost as many in about 70%. The counts of broken bonds differed by 28% of their mean. Bonds are judged by distance."], "members": [{"member": "bare monoclinic HfO₂(-111)", "note": "Its own record lists a doubt.", "r²SCAN": 9.51, "r²SCAN+rVV10": 9.57, "PBEsol": 9.85, "RPBE": 9.11}, {"member": "fluorinated monoclinic HfO₂(-111), with 18.3 F per nm²", "note": "Its own record lists a doubt.", "r²SCAN": 8.16, "r²SCAN+rVV10": 8.78, "PBEsol": 8.19, "RPBE": 5.35}], "agreement": {"margin": 0.3, "all methods": {"on_each_member's_sign": {"agree": 2, "disagree": 0}, "on_each_pair's_order": {"agree": 1, "disagree": 0}}, "r²SCAN+rVV10 against r²SCAN": {"on_each_member's_sign": {"agree": 2, "disagree": 0}, "on_each_pair's_order": {"agree": 1, "disagree": 0}, "mean_difference": 0.34, "mean_absolute_difference_as_percent_of_the_mean_size": 3.8, "mean_absolute_difference_in_changes_between_members_as_percent_of_their_mean_size": 41.5}, "PBEsol against r²SCAN": {"on_each_member's_sign": {"agree": 2, "disagree": 0}, "on_each_pair's_order": {"agree": 1, "disagree": 0}, "mean_difference": 0.185, "mean_absolute_difference_as_percent_of_the_mean_size": 2.1, "mean_absolute_difference_in_changes_between_members_as_percent_of_their_mean_size": 23.0}, "RPBE against r²SCAN": {"on_each_member's_sign": {"agree": 2, "disagree": 0}, "on_each_pair's_order": {"agree": 1, "disagree": 0}, "mean_difference": -1.61, "mean_absolute_difference_as_percent_of_the_mean_size": 18.2, "mean_absolute_difference_in_changes_between_members_as_percent_of_their_mean_size": 178.5}}}]}